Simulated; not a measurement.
{"formula": "KRaAs", "space_group": "Pnma", "property": "Bader charges", "method": {"name": "r²SCAN+rVV10, with Bader's analysis of the density", "program": "our DFT code", "known_error": "In our tests on over 100 crystals, our DFT code's and VASP's mean charges of an element differed by 0.01 e in the median, and by about 0.3 e at most, in perchlorates, where our DFT code's match a calculation with all the electrons."}, "notes": ["A Bader charge is not an oxidation state: in a salt it's usually smaller, and in an alloy it also counts how the atoms share the space.", "Our own script averages the atoms' charges, and gives any maximum of the density on a bond between two like atoms of a non-metal or metalloid to those atoms.", "The values leave out spin–orbit coupling.", "The remaining notes are on the crystal's structure and ground state.", "Nearly all the compounds of Ra from which the hull is built are copies of like elements' compounds, so a missing competing phase is likelier than usual."], "caution": "The crystal's structure or ground state is in some doubt; see the notes after the results.", "values": {"mean_charges_e": {"K": 0.72, "Ra": 1.26, "As": -1.99}, "mean_basin_volumes_Å3": {"K": 25.4, "Ra": 40.6, "As": 58.7}}, "structure": {"cell": {"a": 11.225, "b": 5.615, "c": 7.965}, "sites": [["K", "4c", 0.1053, 0.25, 0.0153], ["Ra", "4c", 0.1398, 0.25, 0.5132], ["As", "4c", 0.3751, 0.25, 0.7734]], "relaxed_in": "r²SCAN+rVV10", "starting_structure": "a guess, made by putting other elements into another crystal's structure, with its cell estimated from like compounds, by learned potentials and a fit to DFT's volumes"}, "ground_state": {"method": "r²SCAN+rVV10", "program": "our DFT code", "energy_above_hull_meV_per_atom": 0, "magnetic_order": "none"}, "notes_on_the_results": {"notes": ["The remaining notes are on the crystal's structure and ground state.", "At its size, the gap in r²SCAN+rVV10 is typically 20 to 40% too narrow, by our tests, and can be under half the real one."]}, "run_times": {"this_property": ["Our DFT code, r²SCAN+rVV10 single point with Bader charges (12 atoms, 90 k-points): 54 s on 4 vCPUs (Intel Xeon)."]}}